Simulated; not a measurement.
{"formula": "Y2H2S", "space_group": "P-3m1", "property": "orbital make-up of the electronic states", "method": {"name": "r²SCAN, with Löwdin's projections of the states", "program": "our DFT code", "known_error": "In our tests on 61 crystals, our DFT code and VASP agreed within 0.05 eV on a centre and 1 point on a share nine times in ten, but another choice of orbitals often changes a share by 10 to 60% of itself, and typically moves a centre by 0.1 eV, or by 0.3 for an early metal's d and 0.7 for a metal's p."}, "notes": ["Our DFT code projects the states on free atoms' orbitals, made orthogonal by Löwdin's method, and our own script averages over energy, so counts and shares are approximate.", "A shell's centre is the mean energy of the middle 80% of its filled states, over all its element's atoms, and its marks are the means around their 10% and 90% points. Its count includes its share of the bonds, so a formally empty shell has one too.", "Energies are from the Fermi level, and states are counted down to −12 eV, or −17 for Y 4d and S 3p. A shell may have gaps between its marks, so its centre is a mean and needn't be a level. Weight in a distant band can pull a mark far out, and the centre too.", "Densities of states are of both spins, and are converged to about 5%, except beside narrow peaks and in dips. Those at the Fermi level are averaged over about 0.1 eV, so beside a steep edge they take in its tail.", "The rest of the states lies in shells that aren't named, such as most elements' outer s, or in no orbital, as between the atoms. Most metals' empty p shells aren't projected on, so their neighbours' counts and shares take in part of that weight.", "The d shell of Y is wide enough to take in part of the neighbours' states, so its weight in the filled states and at the Fermi level can be too high."], "values": {"filled_shells": {"Y 4d": {"electrons_per_atom": 2.1, "centre_eV": -3.82, "lower_mark_eV": null, "upper_mark_eV": -0.7}, "H 1s": {"electrons_per_atom": 1.2, "centre_eV": -5.76, "lower_mark_eV": -7.1, "upper_mark_eV": -4.7}, "S 3p": {"electrons_per_atom": 4.7, "centre_eV": -5.29, "lower_mark_eV": -6.7, "upper_mark_eV": -4.5}}, "states_at_the_fermi_level_per_eV_per_atom": 0.14, "mean_states_per_eV_per_atom_in_ranges_from_the_fermi_level": {"−1.5 to 0 eV": 0.21, "−0.3 to 0 eV": 0.13, "0 to 0.3 eV": 0.16, "0 to 1.5 eV": 0.42}, "shares_at_the_fermi_level_percent": {"Y 4d": 88, "S 3p": 3, "H 1s": 1, "the rest": 7}, "states_at_the_fermi_level_per_eV_per_atom_of_its_element": {"Y 4d": 0.32, "H 1s": 0.004, "S 3p": 0.024}}, "structure": {"cell": {"a": 3.779, "c": 6.258}, "sites": [["Y", "2d", "1/3", "2/3", 0.2749], ["H", "2d", "1/3", "2/3", 0.628], ["S", "1a", 0, 0, 0]], "relaxed_in": "r²SCAN", "starting_structure": "a guess, made by putting other elements into another crystal's structure, and relaxing or resizing it with learned potentials"}, "ground_state": {"method": "r²SCAN", "program": "our DFT code", "energy_above_hull_meV_per_atom": 0, "magnetic_order": "none"}, "notes_on_the_results": {"notes": ["Part of Y 4d lies far down, among the s bands, which pull its lower mark down to −8.4 eV, so that isn't given as a value.", "Within 1.5 eV of the Fermi level the density of states, per eV and atom and averaged over about 0.1 eV, is highest (0.77) at +1.30 eV. Within 1.5 eV of the Fermi level it is lowest (0.12) at −0.50 eV."]}, "run_times": {"this_property": ["Our DFT code, r²SCAN single point with density of states (5 atoms, 726 k-points, 4,400-point k-mesh for the density of states): 9 s on 4 vCPUs (AMD EPYC)."]}}